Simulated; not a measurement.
{"series": "Thermal ALD from Rh(EtCp)(chd) and O2", "what_changes": "the film or its face", "about": "These values are gathered from the members' own records, and the series may have further members that aren't given here. A pair of members is compared in the methods that have both. The methods disagree on it if two put it in opposite orders, each by more than any stated margin, and it's otherwise too close to tell if one is within that margin. Signs are counted likewise. A percentage is null where the mean size is within the margin. Agreement between methods doesn't show that they're right.", "quantities": [{"quantity": "the lowest temperature at which the film grows, limited or not, in K", "methods_and_checks": ["Our own mean-field simulations of thermal ALD on one face of the film, every 25 °C from 50 to 650 °C, with rate constants from plane-wave DFT: rev-vdW-DF2's structures and vibrations, and each functional's single points. Doses are 10 Pa of the precursor for 2 s and 100 Pa of each co-reactant for 10 s. optB88-vdW is close kin to rev-vdW-DF2, and RPBE has no dispersion, which can give a molecule a false barrier to landing. The model has only the film's own surface and buries free carbon only where a quantity says so, so it can miss the decomposition that ends a real window. It assumes that by-products never return, so that an uphill cycle can run, that a dose of Si or B limits itself, and that just one layer of a compound film can react in a cycle, and mixes freely. It also assumes that H and a co-reactant's own species don't crowd the precursor's, though in DFT's layers they do. Many windows rest on that, so a note gives rev-vdW-DF2's value with shared crowding where it differs. Each cycle has its own list of steps, whose choice can change a carbon-bearing precursor's growth hundreds of times, and decide whether there is any. A full layer can jam, since a step's products need their whole size in it, which can give a false lack of growth. Growth can be very sensitive to those sizes: making one residue 7% smaller cut one cycle's a hundredfold, and giving fragments that differ only in H their own sizes, in place of one, moved some onsets by over 200 K, in several functionals alike. Growth counts as the film's where it's near its composition, the precursor doesn't go on depositing with its residues, and no one foreign solid stays favoured, with over one atom a nm² of its foreign elements on the face, through all the doses (in unlimited growth, the precursor's) of the last cycle, or of most of the last ones where they swing. One usually is after some dose, so a real film may be impure. Growth doesn't count as self-limited where a longer dose of the precursor, or of a co-reactant with Al or Zn, was found to raise the deposit steeply, to several layers. All four functionals put every checked deposition from a halide, a carbonyl or RuO4 too far uphill, by about half of its enthalpy's mean size, so a lack of growth, or etching, may be false even where they agree. This model missed our pass mark against published processes (70% of each outcome right, and temperatures within 50 K, better than guessing their median and 75% in order). So did an earlier version, whose cases guided its changes. It ran at its own doses, on flat faces, and is fitted to no case, but wasn't built blind to any. Growth counted, self-limited or not, at any temperature that the paper tried, unless one foreign solid stayed favoured. The figures are rev-vdW-DF2's. Its new cases are too few for a pass. Of 6 processes that grew the metal, it grew it in 3, but all of those are just old cases with one more dose. In 6 that grew an oxide or a nitride, it grew no metal, but nothing else either. For 7 precursors, its temperatures of decomposition were a mean 219 K from the published ones (42% of the absolute temperature; +162 K with its sign), or 120 K (23%; +40 K) if their carbon can become graphite, against 85 K for guessing their median. Many of the published ones are only upper bounds, and one is disputed. On the old cases, which are no test of the changes, it grew the metal in 19 of the 24 that did (RPBE in 4, and rev-vdW-DF2 in 2 if every adsorbate crowds every other), and wrongly in 3 of the 11 that didn't. It was off by 78 K (16%; +58 K) in 18 lowest reported temperatures of growth, against 47 K for guessing, and by 267 K (50%; +255 K) in 8 of decomposition, or 126 K (24%; +37 K) with graphite, against 86 K. Temperatures outside 50 to 650 °C count as those ends, and without graphite 9 of the 15 precursors didn't decompose below 650 °C. Most of the processes that grew the metal burn the ligands of Ru, Rh or Ir, and none confirms the model's growth from a chloride, or of a silicide or an aluminide. The model also missed our pass mark on published processes for Co, Cu, Ni, Pt, W and four nitrides, with no silicide or aluminide among them. They were listed beforehand, but the model was then changed after runs on closely related cycles, and a few weren't calculated. In rev-vdW-DF2 it grew the metal in 13 of 15 that did (7 if every adsorbate crowds every other, and 4 in RPBE), though two of those were only a Cu precursor's own decomposition. The count stayed at 13 until more of nitrogen's steps were added, which made it 14, but that came after these results had been seen, so the gain is no test. It grew the metal in just 2 of 12 more that had been set aside as poorer tests. It grew a conducting nitride in 2 of 10 that did, and only from 450 °C. Of 28 that gave an oxide, another nitride or nothing, it wrongly grew the conductor in 11 (4 with that crowding), and nothing in 14. With O₂ or O₃ as the only co-reactant, all 12 processes of Co, Cu, Ni and W really gave oxides, but it gave the metal in 7. It was off by a mean 122 K (23% of the absolute temperature; +89 K with its sign) in 11 lowest reported temperatures of growth, most of all on the nitrides, against 79 K for guessing their median. In 11 temperatures of decomposition, many only bounds and none on Cu or Ni, it was off by 264 K (51%; +264 K), or 135 K (26%; +84 K) with graphite, against 66 K. Those figures count as 650 °C the 2 that didn't grow below that, and the 7 that didn't decompose (1 with graphite)."], "members": [{"member": "Rh(100)", "note": "None up to 923 K in RPBE. With shared crowding, 623 K. At 300 °C rev-vdW-DF2 favours solid C after Rh(EtCp)(chd), by 0.79 eV an atom; and RhO2 after O2, by 0.44 eV an atom. The model keeps such atoms on top, for another dose to remove, so a real film may be less pure, or that solid. The precursor's carbon has no sink in the model's main runs, so any that stays shuts the face, and limits the growth by assumption. A lack of deposition by the precursor alone, or a window's upper end, is therefore no sign that it's stable. In the other limit, if its carbon can also become graphite with no barrier, which may be too easy, the precursor alone first goes on depositing at 275 °C in rev-vdW-DF2. Only bare C atoms and chains become graphite, so any other fragments can jam the face, and delay that by over 100 K. RhO2 leaves as fast as its vapour pressure in the model allows at 350 to 425 °C in RPBE. That rate is an upper bound, and the pressure can be several powers of ten off, so any etching, onset or end of growth there is unsure. Up to 400 °C the film is etched as RhO2 in only some functionals (375 to 400 °C in RPBE), so that may be their error. At 375 °C that gas's vapour pressure is about 1e-17 Pa in rev-vdW-DF2, 1e-23 Pa in r²SCAN+rVV10, 1e-18 Pa in optB88-vdW and 1e-5 Pa in RPBE. Near or below the simulated amounts of O*, DFT's layers rebuild the face or react, so their saturation is unsure, and a real face may go on reacting.", "rev-vdW-DF2": 448.0, "r²SCAN+rVV10": 498.0, "optB88-vdW": 448.0}, {"member": "Rh(111)", "note": "None up to 923 K in RPBE. With shared crowding, 723 K. The cycles already deposit from 423 K in rev-vdW-DF2 (solid C), 473 K in r²SCAN+rVV10 (solid C) and 448 K in optB88-vdW (solid RhO2), and only the favouring of that solid keeps this from counting. How much of it would form wasn't calculated. At 300 °C rev-vdW-DF2 favours solid C after Rh(EtCp)(chd), by 0.72 eV an atom; and RhO2 after O2, by 0.40 eV an atom. The model keeps such atoms on top, for another dose to remove, so a real film may be less pure, or that solid. The precursor's carbon has no sink in the model's main runs, so any that stays shuts the face, and limits the growth by assumption. A lack of deposition by the precursor alone, or a window's upper end, is therefore no sign that it's stable. In the other limit, if its carbon can also become graphite with no barrier, which may be too easy, the precursor alone first goes on depositing at 325 °C in rev-vdW-DF2. Only bare C atoms and chains become graphite, so any other fragments can jam the face, and delay that by over 100 K. RhO2 leaves as fast as its vapour pressure in the model allows at 350 to 400 °C in RPBE. That rate is an upper bound, and the pressure can be several powers of ten off, so any etching, onset or end of growth there is unsure. Up to 400 °C the film is etched as RhO2 in only some functionals (375 to 400 °C in RPBE), so that may be their error. At 375 °C that gas's vapour pressure is about 1e-17 Pa in rev-vdW-DF2, 1e-23 Pa in r²SCAN+rVV10, 1e-18 Pa in optB88-vdW and 1e-5 Pa in RPBE.", "rev-vdW-DF2": 448.0, "r²SCAN+rVV10": 498.0, "optB88-vdW": 473.0}, {"member": "Rh(211)", "note": "With shared crowding, 623 K. The cycles already deposit from 323 K in RPBE (solid C), and only the favouring of that solid keeps this from counting. How much of it would form wasn't calculated. At 275 °C rev-vdW-DF2 favours solid C after Rh(EtCp)(chd), by 0.60 eV an atom; and RhO2 after O2, by 0.46 eV an atom. The model keeps such atoms on top, for another dose to remove, so a real film may be less pure, or that solid. At 100 to 175 °C in RPBE the deposit rises in step with the precursor's dose, though the precursor alone deposits almost nothing. That run has only the shared steps, and may crowd the precursor's own O, N or Si differently, so either result may be false. In the model all sites are alike, and each fragment and top has the best place that was found, so on this face every site can act as the step's edge, and the terraces have no paths of their own. As the precursor lands, a ligand already lets go of much of its hold on the metal, so its binding includes that, and its first barriers aren't those of the whole molecule. Whether a search finds such a form is partly chance, and can make similar precursors' binding differ by over 2 eV. The precursor's carbon has no sink in the model's main runs, so any that stays shuts the face, and limits the growth by assumption. A lack of deposition by the precursor alone, or a window's upper end, is therefore no sign that it's stable. In the other limit, if its carbon can also become graphite with no barrier, which may be too easy, the precursor alone first goes on depositing at 275 °C in rev-vdW-DF2. Only bare C atoms and chains become graphite, so any other fragments can jam the face, and delay that by over 100 K. RhO2 leaves as fast as its vapour pressure in the model allows at 350 to 425 °C in RPBE. That rate is an upper bound, and the pressure can be several powers of ten off, so any etching, onset or end of growth there is unsure. At 150 °C in rev-vdW-DF2 the cycles don't settle, but swing, and their mean is given. Such swings need the model's uniform layer, and may not be real. In rev-vdW-DF2 at 50 to 75, 150 and 325 to 650 °C the cycles leave over 1.5 units of adsorbed oxide on each nm². It's crowded by its footprint, a rough rule on which the growth can depend strongly. Near or below the simulated amounts of O*, DFT's layers rebuild the face or react, so their saturation is unsure, and a real face may go on reacting.", "rev-vdW-DF2": 423.0, "r²SCAN+rVV10": 473.0, "optB88-vdW": 448.0, "RPBE": 373.0}], "agreement": {"margin": 25.0, "all methods but RPBE": {"on_each_member's_sign": {"agree": 3, "disagree": 0}, "on_each_pair's_order": {"agree": 0, "disagree": 0, "too_close_to_tell": 3}}, "all methods": {"on_each_member's_sign": {"agree": 3, "disagree": 0}, "on_each_pair's_order": {"agree": 0, "disagree": 0, "too_close_to_tell": 3}}, "r²SCAN+rVV10 against rev-vdW-DF2": {"on_each_member's_sign": {"agree": 3, "disagree": 0}, "on_each_pair's_order": {"agree": 0, "disagree": 0, "too_close_to_tell": 3}, "mean_difference": 50.0, "mean_absolute_difference_as_percent_of_the_mean_size": 11.4, "mean_absolute_difference_in_changes_between_members_as_percent_of_their_mean_size": null}, "optB88-vdW against rev-vdW-DF2": {"on_each_member's_sign": {"agree": 3, "disagree": 0}, "on_each_pair's_order": {"agree": 0, "disagree": 0, "too_close_to_tell": 3}, "mean_difference": 16.7, "mean_absolute_difference_as_percent_of_the_mean_size": 3.8, "mean_absolute_difference_in_changes_between_members_as_percent_of_their_mean_size": null}}}, {"quantity": "the lowest temperature at which one dose of the precursor by itself leaves a C atom a nm² in broken ligands, in K", "methods_and_checks": ["Our own mean-field simulations of thermal ALD on one face of the film, every 25 °C from 50 to 650 °C, with rate constants from plane-wave DFT: rev-vdW-DF2's structures and vibrations, and each functional's single points. Doses are 10 Pa of the precursor for 2 s and 100 Pa of each co-reactant for 10 s. optB88-vdW is close kin to rev-vdW-DF2, and RPBE has no dispersion, which can give a molecule a false barrier to landing. The model has only the film's own surface and buries free carbon only where a quantity says so, so it can miss the decomposition that ends a real window. It assumes that by-products never return, so that an uphill cycle can run, that a dose of Si or B limits itself, and that just one layer of a compound film can react in a cycle, and mixes freely. It also assumes that H and a co-reactant's own species don't crowd the precursor's, though in DFT's layers they do. Many windows rest on that, so a note gives rev-vdW-DF2's value with shared crowding where it differs. Each cycle has its own list of steps, whose choice can change a carbon-bearing precursor's growth hundreds of times, and decide whether there is any. A full layer can jam, since a step's products need their whole size in it, which can give a false lack of growth. Growth can be very sensitive to those sizes: making one residue 7% smaller cut one cycle's a hundredfold, and giving fragments that differ only in H their own sizes, in place of one, moved some onsets by over 200 K, in several functionals alike. Growth counts as the film's where it's near its composition, the precursor doesn't go on depositing with its residues, and no one foreign solid stays favoured, with over one atom a nm² of its foreign elements on the face, through all the doses (in unlimited growth, the precursor's) of the last cycle, or of most of the last ones where they swing. One usually is after some dose, so a real film may be impure. Growth doesn't count as self-limited where a longer dose of the precursor, or of a co-reactant with Al or Zn, was found to raise the deposit steeply, to several layers. All four functionals put every checked deposition from a halide, a carbonyl or RuO4 too far uphill, by about half of its enthalpy's mean size, so a lack of growth, or etching, may be false even where they agree. This model missed our pass mark against published processes (70% of each outcome right, and temperatures within 50 K, better than guessing their median and 75% in order). So did an earlier version, whose cases guided its changes. It ran at its own doses, on flat faces, and is fitted to no case, but wasn't built blind to any. Growth counted, self-limited or not, at any temperature that the paper tried, unless one foreign solid stayed favoured. The figures are rev-vdW-DF2's. Its new cases are too few for a pass. Of 6 processes that grew the metal, it grew it in 3, but all of those are just old cases with one more dose. In 6 that grew an oxide or a nitride, it grew no metal, but nothing else either. For 7 precursors, its temperatures of decomposition were a mean 219 K from the published ones (42% of the absolute temperature; +162 K with its sign), or 120 K (23%; +40 K) if their carbon can become graphite, against 85 K for guessing their median. Many of the published ones are only upper bounds, and one is disputed. On the old cases, which are no test of the changes, it grew the metal in 19 of the 24 that did (RPBE in 4, and rev-vdW-DF2 in 2 if every adsorbate crowds every other), and wrongly in 3 of the 11 that didn't. It was off by 78 K (16%; +58 K) in 18 lowest reported temperatures of growth, against 47 K for guessing, and by 267 K (50%; +255 K) in 8 of decomposition, or 126 K (24%; +37 K) with graphite, against 86 K. Temperatures outside 50 to 650 °C count as those ends, and without graphite 9 of the 15 precursors didn't decompose below 650 °C. Most of the processes that grew the metal burn the ligands of Ru, Rh or Ir, and none confirms the model's growth from a chloride, or of a silicide or an aluminide. The model also missed our pass mark on published processes for Co, Cu, Ni, Pt, W and four nitrides, with no silicide or aluminide among them. They were listed beforehand, but the model was then changed after runs on closely related cycles, and a few weren't calculated. In rev-vdW-DF2 it grew the metal in 13 of 15 that did (7 if every adsorbate crowds every other, and 4 in RPBE), though two of those were only a Cu precursor's own decomposition. The count stayed at 13 until more of nitrogen's steps were added, which made it 14, but that came after these results had been seen, so the gain is no test. It grew the metal in just 2 of 12 more that had been set aside as poorer tests. It grew a conducting nitride in 2 of 10 that did, and only from 450 °C. Of 28 that gave an oxide, another nitride or nothing, it wrongly grew the conductor in 11 (4 with that crowding), and nothing in 14. With O₂ or O₃ as the only co-reactant, all 12 processes of Co, Cu, Ni and W really gave oxides, but it gave the metal in 7. It was off by a mean 122 K (23% of the absolute temperature; +89 K with its sign) in 11 lowest reported temperatures of growth, most of all on the nitrides, against 79 K for guessing their median. In 11 temperatures of decomposition, many only bounds and none on Cu or Ni, it was off by 264 K (51%; +264 K), or 135 K (26%; +84 K) with graphite, against 66 K. Those figures count as 650 °C the 2 that didn't grow below that, and the 7 that didn't decompose (1 with graphite)."], "members": [{"member": "Rh(100)", "note": "None up to 923 K in RPBE. Perhaps lower in rev-vdW-DF2, r²SCAN+rVV10 and optB88-vdW. The precursor's carbon has no sink in the model's main runs, so any that stays shuts the face, and limits the growth by assumption. A lack of deposition by the precursor alone, or a window's upper end, is therefore no sign that it's stable. In the other limit, if its carbon can also become graphite with no barrier, which may be too easy, the precursor alone first goes on depositing at 275 °C in rev-vdW-DF2. Only bare C atoms and chains become graphite, so any other fragments can jam the face, and delay that by over 100 K.", "rev-vdW-DF2": 323.0, "r²SCAN+rVV10": 323.0, "optB88-vdW": 323.0}, {"member": "Rh(111)", "note": "None up to 923 K in RPBE. Perhaps lower in rev-vdW-DF2, r²SCAN+rVV10 and optB88-vdW. The precursor's carbon has no sink in the model's main runs, so any that stays shuts the face, and limits the growth by assumption. A lack of deposition by the precursor alone, or a window's upper end, is therefore no sign that it's stable. In the other limit, if its carbon can also become graphite with no barrier, which may be too easy, the precursor alone first goes on depositing at 325 °C in rev-vdW-DF2. Only bare C atoms and chains become graphite, so any other fragments can jam the face, and delay that by over 100 K.", "rev-vdW-DF2": 323.0, "r²SCAN+rVV10": 323.0, "optB88-vdW": 323.0}, {"member": "Rh(211)", "note": "Perhaps lower in rev-vdW-DF2, r²SCAN+rVV10, optB88-vdW and RPBE. At 100 to 175 °C in RPBE the deposit rises in step with the precursor's dose, though the precursor alone deposits almost nothing. That run has only the shared steps, and may crowd the precursor's own O, N or Si differently, so either result may be false. In the model all sites are alike, and each fragment and top has the best place that was found, so on this face every site can act as the step's edge, and the terraces have no paths of their own. As the precursor lands, a ligand already lets go of much of its hold on the metal, so its binding includes that, and its first barriers aren't those of the whole molecule. Whether a search finds such a form is partly chance, and can make similar precursors' binding differ by over 2 eV. The precursor's carbon has no sink in the model's main runs, so any that stays shuts the face, and limits the growth by assumption. A lack of deposition by the precursor alone, or a window's upper end, is therefore no sign that it's stable. In the other limit, if its carbon can also become graphite with no barrier, which may be too easy, the precursor alone first goes on depositing at 275 °C in rev-vdW-DF2. Only bare C atoms and chains become graphite, so any other fragments can jam the face, and delay that by over 100 K.", "rev-vdW-DF2": 323.0, "r²SCAN+rVV10": 323.0, "optB88-vdW": 323.0, "RPBE": 323.0}], "agreement": {"margin": 25.0, "all methods but RPBE": {"on_each_member's_sign": {"agree": 3, "disagree": 0}, "on_each_pair's_order": {"agree": 0, "disagree": 0, "too_close_to_tell": 3}}, "all methods": {"on_each_member's_sign": {"agree": 3, "disagree": 0}, "on_each_pair's_order": {"agree": 0, "disagree": 0, "too_close_to_tell": 3}}, "r²SCAN+rVV10 against rev-vdW-DF2": {"on_each_member's_sign": {"agree": 3, "disagree": 0}, "on_each_pair's_order": {"agree": 0, "disagree": 0, "too_close_to_tell": 3}, "mean_difference": 0.0, "mean_absolute_difference_as_percent_of_the_mean_size": 0.0, "mean_absolute_difference_in_changes_between_members_as_percent_of_their_mean_size": null}, "optB88-vdW against rev-vdW-DF2": {"on_each_member's_sign": {"agree": 3, "disagree": 0}, "on_each_pair's_order": {"agree": 0, "disagree": 0, "too_close_to_tell": 3}, "mean_difference": 0.0, "mean_absolute_difference_as_percent_of_the_mean_size": 0.0, "mean_absolute_difference_in_changes_between_members_as_percent_of_their_mean_size": null}}}, {"quantity": "the lowest temperature at which the precursor by itself goes on depositing if its carbon can also become graphite with no barrier, in K", "methods_and_checks": ["Our own mean-field simulations of thermal ALD on one face of the film, every 25 °C from 50 to 650 °C, with rate constants from plane-wave DFT: rev-vdW-DF2's structures and vibrations, and each functional's single points. Doses are 10 Pa of the precursor for 2 s and 100 Pa of each co-reactant for 10 s. optB88-vdW is close kin to rev-vdW-DF2, and RPBE has no dispersion, which can give a molecule a false barrier to landing. The model has only the film's own surface and buries free carbon only where a quantity says so, so it can miss the decomposition that ends a real window. It assumes that by-products never return, so that an uphill cycle can run, that a dose of Si or B limits itself, and that just one layer of a compound film can react in a cycle, and mixes freely. It also assumes that H and a co-reactant's own species don't crowd the precursor's, though in DFT's layers they do. Many windows rest on that, so a note gives rev-vdW-DF2's value with shared crowding where it differs. Each cycle has its own list of steps, whose choice can change a carbon-bearing precursor's growth hundreds of times, and decide whether there is any. A full layer can jam, since a step's products need their whole size in it, which can give a false lack of growth. Growth can be very sensitive to those sizes: making one residue 7% smaller cut one cycle's a hundredfold, and giving fragments that differ only in H their own sizes, in place of one, moved some onsets by over 200 K, in several functionals alike. Growth counts as the film's where it's near its composition, the precursor doesn't go on depositing with its residues, and no one foreign solid stays favoured, with over one atom a nm² of its foreign elements on the face, through all the doses (in unlimited growth, the precursor's) of the last cycle, or of most of the last ones where they swing. One usually is after some dose, so a real film may be impure. Growth doesn't count as self-limited where a longer dose of the precursor, or of a co-reactant with Al or Zn, was found to raise the deposit steeply, to several layers. All four functionals put every checked deposition from a halide, a carbonyl or RuO4 too far uphill, by about half of its enthalpy's mean size, so a lack of growth, or etching, may be false even where they agree. This model missed our pass mark against published processes (70% of each outcome right, and temperatures within 50 K, better than guessing their median and 75% in order). So did an earlier version, whose cases guided its changes. It ran at its own doses, on flat faces, and is fitted to no case, but wasn't built blind to any. Growth counted, self-limited or not, at any temperature that the paper tried, unless one foreign solid stayed favoured. The figures are rev-vdW-DF2's. Its new cases are too few for a pass. Of 6 processes that grew the metal, it grew it in 3, but all of those are just old cases with one more dose. In 6 that grew an oxide or a nitride, it grew no metal, but nothing else either. For 7 precursors, its temperatures of decomposition were a mean 219 K from the published ones (42% of the absolute temperature; +162 K with its sign), or 120 K (23%; +40 K) if their carbon can become graphite, against 85 K for guessing their median. Many of the published ones are only upper bounds, and one is disputed. On the old cases, which are no test of the changes, it grew the metal in 19 of the 24 that did (RPBE in 4, and rev-vdW-DF2 in 2 if every adsorbate crowds every other), and wrongly in 3 of the 11 that didn't. It was off by 78 K (16%; +58 K) in 18 lowest reported temperatures of growth, against 47 K for guessing, and by 267 K (50%; +255 K) in 8 of decomposition, or 126 K (24%; +37 K) with graphite, against 86 K. Temperatures outside 50 to 650 °C count as those ends, and without graphite 9 of the 15 precursors didn't decompose below 650 °C. Most of the processes that grew the metal burn the ligands of Ru, Rh or Ir, and none confirms the model's growth from a chloride, or of a silicide or an aluminide. The model also missed our pass mark on published processes for Co, Cu, Ni, Pt, W and four nitrides, with no silicide or aluminide among them. They were listed beforehand, but the model was then changed after runs on closely related cycles, and a few weren't calculated. In rev-vdW-DF2 it grew the metal in 13 of 15 that did (7 if every adsorbate crowds every other, and 4 in RPBE), though two of those were only a Cu precursor's own decomposition. The count stayed at 13 until more of nitrogen's steps were added, which made it 14, but that came after these results had been seen, so the gain is no test. It grew the metal in just 2 of 12 more that had been set aside as poorer tests. It grew a conducting nitride in 2 of 10 that did, and only from 450 °C. Of 28 that gave an oxide, another nitride or nothing, it wrongly grew the conductor in 11 (4 with that crowding), and nothing in 14. With O₂ or O₃ as the only co-reactant, all 12 processes of Co, Cu, Ni and W really gave oxides, but it gave the metal in 7. It was off by a mean 122 K (23% of the absolute temperature; +89 K with its sign) in 11 lowest reported temperatures of growth, most of all on the nitrides, against 79 K for guessing their median. In 11 temperatures of decomposition, many only bounds and none on Cu or Ni, it was off by 264 K (51%; +264 K), or 135 K (26%; +84 K) with graphite, against 66 K. Those figures count as 650 °C the 2 that didn't grow below that, and the 7 that didn't decompose (1 with graphite)."], "members": [{"member": "Rh(100)", "note": "No temperature can be given in RPBE. With shared crowding, 573 K. The precursor's carbon has no sink in the model's main runs, so any that stays shuts the face, and limits the growth by assumption. A lack of deposition by the precursor alone, or a window's upper end, is therefore no sign that it's stable. In the other limit, if its carbon can also become graphite with no barrier, which may be too easy, the precursor alone first goes on depositing at 275 °C in rev-vdW-DF2. Only bare C atoms and chains become graphite, so any other fragments can jam the face, and delay that by over 100 K.", "rev-vdW-DF2": 548.0, "r²SCAN+rVV10": 598.0, "optB88-vdW": 548.0}, {"member": "Rh(111)", "note": "No temperature can be given in RPBE. The precursor's carbon has no sink in the model's main runs, so any that stays shuts the face, and limits the growth by assumption. A lack of deposition by the precursor alone, or a window's upper end, is therefore no sign that it's stable. In the other limit, if its carbon can also become graphite with no barrier, which may be too easy, the precursor alone first goes on depositing at 325 °C in rev-vdW-DF2. Only bare C atoms and chains become graphite, so any other fragments can jam the face, and delay that by over 100 K.", "rev-vdW-DF2": 598.0, "r²SCAN+rVV10": 623.0, "optB88-vdW": 598.0}, {"member": "Rh(211)", "note": "Perhaps lower in RPBE. At 100 to 175 °C in RPBE the deposit rises in step with the precursor's dose, though the precursor alone deposits almost nothing. That run has only the shared steps, and may crowd the precursor's own O, N or Si differently, so either result may be false. In the model all sites are alike, and each fragment and top has the best place that was found, so on this face every site can act as the step's edge, and the terraces have no paths of their own. As the precursor lands, a ligand already lets go of much of its hold on the metal, so its binding includes that, and its first barriers aren't those of the whole molecule. Whether a search finds such a form is partly chance, and can make similar precursors' binding differ by over 2 eV. The precursor's carbon has no sink in the model's main runs, so any that stays shuts the face, and limits the growth by assumption. A lack of deposition by the precursor alone, or a window's upper end, is therefore no sign that it's stable. In the other limit, if its carbon can also become graphite with no barrier, which may be too easy, the precursor alone first goes on depositing at 275 °C in rev-vdW-DF2. Only bare C atoms and chains become graphite, so any other fragments can jam the face, and delay that by over 100 K.", "rev-vdW-DF2": 548.0, "r²SCAN+rVV10": 573.0, "optB88-vdW": 548.0, "RPBE": 323.0}], "agreement": {"margin": 25.0, "all methods but RPBE": {"on_each_member's_sign": {"agree": 3, "disagree": 0}, "on_each_pair's_order": {"agree": 1, "disagree": 0, "too_close_to_tell": 2}}, "all methods": {"on_each_member's_sign": {"agree": 3, "disagree": 0}, "on_each_pair's_order": {"agree": 1, "disagree": 0, "too_close_to_tell": 2}}, "r²SCAN+rVV10 against rev-vdW-DF2": {"on_each_member's_sign": {"agree": 3, "disagree": 0}, "on_each_pair's_order": {"agree": 1, "disagree": 0, "too_close_to_tell": 2}, "mean_difference": 33.3, "mean_absolute_difference_as_percent_of_the_mean_size": 5.9, "mean_absolute_difference_in_changes_between_members_as_percent_of_their_mean_size": 50.0}, "optB88-vdW against rev-vdW-DF2": {"on_each_member's_sign": {"agree": 3, "disagree": 0}, "on_each_pair's_order": {"agree": 2, "disagree": 0, "too_close_to_tell": 1}, "mean_difference": 0.0, "mean_absolute_difference_as_percent_of_the_mean_size": 0.0, "mean_absolute_difference_in_changes_between_members_as_percent_of_their_mean_size": 0.0}}}, {"quantity": "the width of the film's window of self-limited growth up to 400 °C, in K (25 for each temperature in it)", "methods_and_checks": ["Our own mean-field simulations of thermal ALD on one face of the film, every 25 °C from 50 to 650 °C, with rate constants from plane-wave DFT: rev-vdW-DF2's structures and vibrations, and each functional's single points. Doses are 10 Pa of the precursor for 2 s and 100 Pa of each co-reactant for 10 s. optB88-vdW is close kin to rev-vdW-DF2, and RPBE has no dispersion, which can give a molecule a false barrier to landing. The model has only the film's own surface and buries free carbon only where a quantity says so, so it can miss the decomposition that ends a real window. It assumes that by-products never return, so that an uphill cycle can run, that a dose of Si or B limits itself, and that just one layer of a compound film can react in a cycle, and mixes freely. It also assumes that H and a co-reactant's own species don't crowd the precursor's, though in DFT's layers they do. Many windows rest on that, so a note gives rev-vdW-DF2's value with shared crowding where it differs. Each cycle has its own list of steps, whose choice can change a carbon-bearing precursor's growth hundreds of times, and decide whether there is any. A full layer can jam, since a step's products need their whole size in it, which can give a false lack of growth. Growth can be very sensitive to those sizes: making one residue 7% smaller cut one cycle's a hundredfold, and giving fragments that differ only in H their own sizes, in place of one, moved some onsets by over 200 K, in several functionals alike. Growth counts as the film's where it's near its composition, the precursor doesn't go on depositing with its residues, and no one foreign solid stays favoured, with over one atom a nm² of its foreign elements on the face, through all the doses (in unlimited growth, the precursor's) of the last cycle, or of most of the last ones where they swing. One usually is after some dose, so a real film may be impure. Growth doesn't count as self-limited where a longer dose of the precursor, or of a co-reactant with Al or Zn, was found to raise the deposit steeply, to several layers. All four functionals put every checked deposition from a halide, a carbonyl or RuO4 too far uphill, by about half of its enthalpy's mean size, so a lack of growth, or etching, may be false even where they agree. This model missed our pass mark against published processes (70% of each outcome right, and temperatures within 50 K, better than guessing their median and 75% in order). So did an earlier version, whose cases guided its changes. It ran at its own doses, on flat faces, and is fitted to no case, but wasn't built blind to any. Growth counted, self-limited or not, at any temperature that the paper tried, unless one foreign solid stayed favoured. The figures are rev-vdW-DF2's. Its new cases are too few for a pass. Of 6 processes that grew the metal, it grew it in 3, but all of those are just old cases with one more dose. In 6 that grew an oxide or a nitride, it grew no metal, but nothing else either. For 7 precursors, its temperatures of decomposition were a mean 219 K from the published ones (42% of the absolute temperature; +162 K with its sign), or 120 K (23%; +40 K) if their carbon can become graphite, against 85 K for guessing their median. Many of the published ones are only upper bounds, and one is disputed. On the old cases, which are no test of the changes, it grew the metal in 19 of the 24 that did (RPBE in 4, and rev-vdW-DF2 in 2 if every adsorbate crowds every other), and wrongly in 3 of the 11 that didn't. It was off by 78 K (16%; +58 K) in 18 lowest reported temperatures of growth, against 47 K for guessing, and by 267 K (50%; +255 K) in 8 of decomposition, or 126 K (24%; +37 K) with graphite, against 86 K. Temperatures outside 50 to 650 °C count as those ends, and without graphite 9 of the 15 precursors didn't decompose below 650 °C. Most of the processes that grew the metal burn the ligands of Ru, Rh or Ir, and none confirms the model's growth from a chloride, or of a silicide or an aluminide. The model also missed our pass mark on published processes for Co, Cu, Ni, Pt, W and four nitrides, with no silicide or aluminide among them. They were listed beforehand, but the model was then changed after runs on closely related cycles, and a few weren't calculated. In rev-vdW-DF2 it grew the metal in 13 of 15 that did (7 if every adsorbate crowds every other, and 4 in RPBE), though two of those were only a Cu precursor's own decomposition. The count stayed at 13 until more of nitrogen's steps were added, which made it 14, but that came after these results had been seen, so the gain is no test. It grew the metal in just 2 of 12 more that had been set aside as poorer tests. It grew a conducting nitride in 2 of 10 that did, and only from 450 °C. Of 28 that gave an oxide, another nitride or nothing, it wrongly grew the conductor in 11 (4 with that crowding), and nothing in 14. With O₂ or O₃ as the only co-reactant, all 12 processes of Co, Cu, Ni and W really gave oxides, but it gave the metal in 7. It was off by a mean 122 K (23% of the absolute temperature; +89 K with its sign) in 11 lowest reported temperatures of growth, most of all on the nitrides, against 79 K for guessing their median. In 11 temperatures of decomposition, many only bounds and none on Cu or Ni, it was off by 264 K (51%; +264 K), or 135 K (26%; +84 K) with graphite, against 66 K. Those figures count as 650 °C the 2 that didn't grow below that, and the 7 that didn't decompose (1 with graphite)."], "members": [{"member": "Rh(100)", "note": "With shared crowding, 75 K. The precursor's own deposition leaves 100 K of rev-vdW-DF2's window if its carbon can also become graphite with no barrier. At 300 °C rev-vdW-DF2 favours solid C after Rh(EtCp)(chd), by 0.79 eV an atom; and RhO2 after O2, by 0.44 eV an atom. The model keeps such atoms on top, for another dose to remove, so a real film may be less pure, or that solid. The precursor's carbon has no sink in the model's main runs, so any that stays shuts the face, and limits the growth by assumption. A lack of deposition by the precursor alone, or a window's upper end, is therefore no sign that it's stable. In the other limit, if its carbon can also become graphite with no barrier, which may be too easy, the precursor alone first goes on depositing at 275 °C in rev-vdW-DF2. Only bare C atoms and chains become graphite, so any other fragments can jam the face, and delay that by over 100 K. RhO2 leaves as fast as its vapour pressure in the model allows at 350 to 425 °C in RPBE. That rate is an upper bound, and the pressure can be several powers of ten off, so any etching, onset or end of growth there is unsure. Up to 400 °C the film is etched as RhO2 in only some functionals (375 to 400 °C in RPBE), so that may be their error. At 375 °C that gas's vapour pressure is about 1e-17 Pa in rev-vdW-DF2, 1e-23 Pa in r²SCAN+rVV10, 1e-18 Pa in optB88-vdW and 1e-5 Pa in RPBE. Near or below the simulated amounts of O*, DFT's layers rebuild the face or react, so their saturation is unsure, and a real face may go on reacting.", "rev-vdW-DF2": 250.0, "r²SCAN+rVV10": 200.0, "optB88-vdW": 250.0, "RPBE": 0.0}, {"member": "Rh(111)", "note": "With shared crowding, 0 K. The precursor's own deposition leaves 150 K of rev-vdW-DF2's window if its carbon can also become graphite with no barrier. At 300 °C rev-vdW-DF2 favours solid C after Rh(EtCp)(chd), by 0.72 eV an atom; and RhO2 after O2, by 0.40 eV an atom. The model keeps such atoms on top, for another dose to remove, so a real film may be less pure, or that solid. The precursor's carbon has no sink in the model's main runs, so any that stays shuts the face, and limits the growth by assumption. A lack of deposition by the precursor alone, or a window's upper end, is therefore no sign that it's stable. In the other limit, if its carbon can also become graphite with no barrier, which may be too easy, the precursor alone first goes on depositing at 325 °C in rev-vdW-DF2. Only bare C atoms and chains become graphite, so any other fragments can jam the face, and delay that by over 100 K. RhO2 leaves as fast as its vapour pressure in the model allows at 350 to 400 °C in RPBE. That rate is an upper bound, and the pressure can be several powers of ten off, so any etching, onset or end of growth there is unsure. Up to 400 °C the film is etched as RhO2 in only some functionals (375 to 400 °C in RPBE), so that may be their error. At 375 °C that gas's vapour pressure is about 1e-17 Pa in rev-vdW-DF2, 1e-23 Pa in r²SCAN+rVV10, 1e-18 Pa in optB88-vdW and 1e-5 Pa in RPBE.", "rev-vdW-DF2": 250.0, "r²SCAN+rVV10": 200.0, "optB88-vdW": 225.0, "RPBE": 0.0}, {"member": "Rh(211)", "note": "With shared crowding, 50 K. The precursor's own deposition leaves 125 K of rev-vdW-DF2's window if its carbon can also become graphite with no barrier. At 275 °C rev-vdW-DF2 favours solid C after Rh(EtCp)(chd), by 0.60 eV an atom; and RhO2 after O2, by 0.46 eV an atom. The model keeps such atoms on top, for another dose to remove, so a real film may be less pure, or that solid. At 100 to 175 °C in RPBE the deposit rises in step with the precursor's dose, though the precursor alone deposits almost nothing. That run has only the shared steps, and may crowd the precursor's own O, N or Si differently, so either result may be false. In the model all sites are alike, and each fragment and top has the best place that was found, so on this face every site can act as the step's edge, and the terraces have no paths of their own. As the precursor lands, a ligand already lets go of much of its hold on the metal, so its binding includes that, and its first barriers aren't those of the whole molecule. Whether a search finds such a form is partly chance, and can make similar precursors' binding differ by over 2 eV. The precursor's carbon has no sink in the model's main runs, so any that stays shuts the face, and limits the growth by assumption. A lack of deposition by the precursor alone, or a window's upper end, is therefore no sign that it's stable. In the other limit, if its carbon can also become graphite with no barrier, which may be too easy, the precursor alone first goes on depositing at 275 °C in rev-vdW-DF2. Only bare C atoms and chains become graphite, so any other fragments can jam the face, and delay that by over 100 K. RhO2 leaves as fast as its vapour pressure in the model allows at 350 to 425 °C in RPBE. That rate is an upper bound, and the pressure can be several powers of ten off, so any etching, onset or end of growth there is unsure. At 150 °C in rev-vdW-DF2 the cycles don't settle, but swing, and their mean is given. Such swings need the model's uniform layer, and may not be real. In rev-vdW-DF2 at 50 to 75, 150 and 325 to 650 °C the cycles leave over 1.5 units of adsorbed oxide on each nm². It's crowded by its footprint, a rough rule on which the growth can depend strongly. Near or below the simulated amounts of O*, DFT's layers rebuild the face or react, so their saturation is unsure, and a real face may go on reacting.", "rev-vdW-DF2": 275.0, "r²SCAN+rVV10": 225.0, "optB88-vdW": 250.0, "RPBE": 0.0}], "agreement": {"margin": 25.0, "all methods but RPBE": {"on_each_member's_sign": {"agree": 3, "disagree": 0}, "on_each_pair's_order": {"agree": 0, "disagree": 0, "too_close_to_tell": 3}}, "all methods": {"on_each_member's_sign": {"agree": 0, "disagree": 0, "too_close_to_tell": 3}, "on_each_pair's_order": {"agree": 0, "disagree": 0, "too_close_to_tell": 3}}, "r²SCAN+rVV10 against rev-vdW-DF2": {"on_each_member's_sign": {"agree": 3, "disagree": 0}, "on_each_pair's_order": {"agree": 0, "disagree": 0, "too_close_to_tell": 3}, "mean_difference": -50.0, "mean_absolute_difference_as_percent_of_the_mean_size": 19.4, "mean_absolute_difference_in_changes_between_members_as_percent_of_their_mean_size": null}, "optB88-vdW against rev-vdW-DF2": {"on_each_member's_sign": {"agree": 3, "disagree": 0}, "on_each_pair's_order": {"agree": 0, "disagree": 0, "too_close_to_tell": 3}, "mean_difference": -16.7, "mean_absolute_difference_as_percent_of_the_mean_size": 6.5, "mean_absolute_difference_in_changes_between_members_as_percent_of_their_mean_size": null}, "RPBE against rev-vdW-DF2": {"on_each_member's_sign": {"agree": 0, "disagree": 0, "too_close_to_tell": 3}, "on_each_pair's_order": {"agree": 0, "disagree": 0, "too_close_to_tell": 3}, "mean_difference": -258.0, "mean_absolute_difference_as_percent_of_the_mean_size": 100.0, "mean_absolute_difference_in_changes_between_members_as_percent_of_their_mean_size": null}}}]}